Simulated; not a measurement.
{"material": "F-43m AlP(110) on F-43m CdTe(110)", "family": "junctions of semiconductors and insulators", "design": {"substrate": "CdTe", "film": "AlP", "fit": 1}, "method": "One abrupt interface between two stoichiometric slabs in vacuum, at 0 K, with the film strained to the substrate. Each crystal was relaxed beforehand in r²SCAN+rVV10 in VASP. The learned potential PET-MAD ranked its faces and endings, and with D3 chose the arrangement, and but for a ferromagnet set the film's thinning and inner displacements and each slab's far face, which DFT holds as they are. r²SCAN+rVV10 in our DFT code (PAW, 480 eV, dipole correction) relaxed up to 6 Å on each side of the interface, and the same atoms of each slab alone, for up to three pairs of endings. The values are those of the pair with the highest work of separation less what its two cuts cost in the potential. Band edges are those of the unstrained bulk crystals in HSE06, plus any spin–orbit shift from r²SCAN in VASP, lined up by the atoms' potentials in each slab's middle, and followed to the interface along any field there.", "check_against_measurements": {"summary": "The valence offsets were compared with published measurements on 103 pairs, whatever face was measured, and the conduction offsets on 40, many of them derived from measured gaps. They were 0.91 and 0.93 eV off (root mean square). Half of the valence offsets were within 0.38 eV, but 19 missed by over 1 eV, and the worst by 3.9 eV. Sorted afterwards, those with a face that is said to be made neutral by a partly filled plane, or with a warning of a field, did no better than predicting no change, and those with a gap of over 6 eV were about 1.2 eV off. The work and the dipole are unchecked. About a fifth of the library was added after this comparison: most of its magnets, ordered alloys and semimetals, every crystal of over 24 atoms, and those with Pr, Nd or a noble gas.", "properties": {"valence offset": {"bar": "missed, with a mean error in a change of 0.92 eV, against a bar of 0.35 and 1.76 for predicting no change", "least_change_taken_as_resolved": "0.95 eV"}, "conduction offset": {"bar": "missed, with a mean error in a change of 0.70 eV, against a bar of 0.35 and 1.42 for predicting no change", "least_change_taken_as_resolved": "0.95 eV"}}}, "known_limit": "Our DFT code often warns that a k-mesh, which is shifted off Γ, lacks the crystal's symmetry. For 107 bulk crystals with that warning, the HSE06 gaps were within 0.1 eV of VASP's. Its effect on the slabs is untested.", "warnings": ["Nothing tests whether the two crystals would react, or whether this interface could be grown. Other faces, endings or oxygen contents can give very different values."], "caution": "Some of these results are doubtful; see the notes after them.", "substrate": {"formula": "CdTe", "space_group": "F-43m", "lattice_lengths_A": [6.527, 6.527, 6.527], "face": "(110)", "cells_in_the_ending": 1, "outer_planes_before_relaxing": "CdTe, CdTe at 2.3 Å", "hse06_gap_eV": 1.29, "spin_orbit_coupling_included": true, "bare_ionisation_energy_eV": 5.46, "bare_electron_affinity_eV": 4.17}, "film": {"formula": "AlP", "space_group": "F-43m", "lattice_lengths_A": [5.464, 5.464, 5.464], "face": "(110)", "cells_in_the_ending": 1, "outer_planes_before_relaxing": "AlP, AlP at 1.9 Å", "hse06_gap_eV": 2.27, "spin_orbit_coupling_included": false, "bare_ionisation_energy_eV": 6.14, "bare_electron_affinity_eV": 3.88}, "fit": "3 cells of AlP(110) on 2 of CdTe(110), with [1-1-2] along [001], in 60.2 Å² and 100 atoms; the film is strained by −2.5% and −2.5% in the plane and +1.7% along its normal", "values": {"valence_offset_eV": -0.1, "conduction_offset_eV": 0.87, "work_of_separation_J_per_m2": 0.56, "shortest_distance_across_A": 2.48, "interface_dipole_eV": 0.58, "alignment": "between types I and II, as the two valence edges are nearly level"}, "standard_errors": {}, "definitions": {"valence_offset_eV": "The film's valence edge less the substrate's.", "conduction_offset_eV": "The film's conduction edge less the substrate's.", "work_of_separation_J_per_m2": "The energy to part the interface into two relaxed slabs, with the film still strained.", "shortest_distance_across_A": "The shortest distance between an atom of the substrate and one of the film.", "interface_dipole_eV": "How far joining raises the film's levels against the substrate's, from where a common vacuum level puts them."}, "search": ["the learned potential PET-MAD, with D3's dispersion, relaxed 32 placings, and has a work of separation of 0.57 J/m² for this one", "CdTe ends, before relaxing and in one cell of its face, in CdTe, CdTe at 2.3 Å", "AlP ends, before relaxing and in one cell of its face, in AlP, AlP at 1.9 Å"], "other_endings": [], "bonding": "shortest distance across 2.48 Å (P–Cd, the film's atom first); contacts within 1.17 times their covalent radii and 0.7 Å of both atoms' shortest: P–Cd 3.3 per nm² at 2.48–2.73 Å, P–Te 1.7 per nm² at 2.55 Å, Al–Cd 1.7 per nm² at 2.58 Å, Al–Te 3.3 per nm² at 2.64–2.94 Å", "structure": {"cell_A": [[0.0, 6.527, 0.0], [-9.23, 0.0, 0.0], [0.0, 0.0, 56.0]], "symbols": "Cd Te Cd Te Cd Te Cd Te Cd Te Cd Te Cd Te Cd Te Cd Te Cd Te Cd Te Cd Te Cd Te Cd Te Cd Te Cd Te Cd Te Cd Te Cd Te Cd Te Al P Al P Al P Al P Al P Al P Al P Al P Al P Al P Al P Al P Al P Al P Al P Al P Al P Al P Al P Al P Al P Al P Al P Al P Al P Al P Al P Al P Al P Al P", "substrate_atoms": 40, "positions_from_the_learned_potential_A": [[-2.31, 3.73, 8.36], [-4.62, 5.04, 7.55], [-4.62, 6.46, 9.97], [-2.31, 1.58, 10.1], [-2.31, 3.26, 12.36], [-4.62, 4.9, 12.36], [-4.62, 6.53, 14.67], [-2.31, 1.63, 14.67], [-2.31, 3.26, 16.98], [-4.62, 4.9, 16.98], [-4.62, 0.0, 19.28], [-2.31, 1.63, 19.28], [-2.31, 3.26, 21.59], [-4.62, 4.9, 21.59], [-4.62, 0.0, 23.9], [-2.31, 1.63, 23.9], [-2.31, 3.26, 26.2], [-4.62, 4.82, 26.12], [-4.6, 5.47, 28.86], [-2.76, 1.24, 28.13], [-6.93, 3.73, 8.36], [-0.0, 5.04, 7.55], [-0.0, 6.46, 9.97], [-6.93, 1.58, 10.1], [-6.92, 3.26, 12.36], [0.0, 4.9, 12.36], [-9.23, 6.53, 14.67], [-6.92, 1.63, 14.67], [-6.92, 3.26, 16.98], [-9.23, 4.9, 16.98], [0.0, 0.0, 19.28], [-6.92, 1.63, 19.28], [-6.92, 3.26, 21.59], [0.0, 4.9, 21.59], [0.0, 0.0, 23.9], [-6.92, 1.63, 23.9], [-7.0, 3.46, 26.0], [-0.08, 5.05, 26.35], [-0.08, 0.58, 28.46], [-7.49, 2.93, 28.94], [-0.54, 1.21, 47.82], [-8.88, 3.21, 48.45], [-0.3, 4.13, 46.37], [-8.78, 6.34, 46.26], [-0.31, 0.89, 44.3], [-8.8, 3.1, 44.35], [-0.3, 4.14, 42.37], [-8.78, 6.34, 42.36], [-0.3, 0.87, 40.4], [-8.78, 3.08, 40.4], [-0.3, 4.14, 38.44], [-8.78, 6.34, 38.44], [-0.3, 0.87, 36.47], [-8.78, 3.08, 36.47], [-0.32, 4.14, 34.55], [-8.8, 6.34, 34.51], [-0.33, 0.84, 32.53], [-8.81, 3.03, 32.62], [-0.25, 4.12, 30.68], [-8.65, 6.25, 30.68], [-3.62, 5.56, 47.82], [-2.73, 1.04, 48.45], [-3.37, 1.96, 46.37], [-2.63, 4.16, 46.26], [-3.39, 5.24, 44.3], [-2.64, 0.92, 44.35], [-3.38, 1.96, 42.37], [-2.63, 4.17, 42.36], [-3.38, 5.22, 40.4], [-2.63, 0.9, 40.4], [-3.38, 1.96, 38.44], [-2.63, 4.17, 38.44], [-3.38, 5.22, 36.47], [-2.63, 0.9, 36.47], [-3.36, 1.97, 34.48], [-2.63, 4.18, 34.5], [-3.3, 5.23, 32.49], [-2.69, 0.96, 32.43], [-3.41, 2.21, 30.49], [-2.58, 4.34, 30.4], [-6.69, 3.38, 47.82], [-5.8, 5.39, 48.45], [-6.45, 6.31, 46.37], [-5.71, 1.99, 46.26], [-6.46, 3.06, 44.3], [-5.72, 5.27, 44.35], [-6.45, 6.31, 42.37], [-5.7, 1.99, 42.36], [-6.45, 3.05, 40.4], [-5.7, 5.25, 40.4], [-6.45, 6.31, 38.44], [-5.7, 1.99, 38.44], [-6.45, 3.05, 36.47], [-5.7, 5.25, 36.47], [-6.46, 6.31, 34.53], [-5.69, 1.97, 34.54], [-6.49, 3.08, 32.65], [-5.63, 5.23, 32.64], [-6.33, 6.21, 30.64], [-5.81, 2.02, 30.65]], "relaxed_positions_A": [[-2.31, 3.73, 8.36], [-4.62, 5.04, 7.55], [-4.62, 6.46, 9.97], [-2.31, 1.58, 10.1], [-2.31, 3.26, 12.36], [-4.62, 4.9, 12.36], [-4.62, 6.53, 14.67], [-2.31, 1.63, 14.67], [-2.31, 3.26, 16.98], [-4.62, 4.9, 16.98], [-4.62, 0.0, 19.28], [-2.31, 1.63, 19.28], [-2.31, 3.26, 21.59], [-4.62, 4.9, 21.59], [-4.62, 0.0, 23.9], [-2.31, 1.63, 23.9], [-2.29, 3.28, 26.21], [-4.61, 4.82, 26.1], [-4.57, 5.45, 28.88], [-2.76, 1.24, 28.12], [-6.93, 3.73, 8.36], [-0.0, 5.04, 7.55], [-0.0, 6.46, 9.97], [-6.93, 1.58, 10.1], [-6.92, 3.26, 12.36], [0.0, 4.9, 12.36], [-9.23, 6.53, 14.67], [-6.92, 1.63, 14.67], [-6.92, 3.26, 16.98], [-9.23, 4.9, 16.98], [0.0, 0.0, 19.28], [-6.92, 1.63, 19.28], [-6.92, 3.26, 21.59], [0.0, 4.9, 21.59], [0.0, 0.0, 23.9], [-6.92, 1.63, 23.9], [-7.0, 3.47, 26.01], [-0.06, 5.06, 26.33], [-0.08, 0.6, 28.46], [-7.48, 2.92, 28.93], [-0.54, 1.21, 47.84], [-8.88, 3.22, 48.48], [-0.3, 4.14, 46.4], [-8.78, 6.35, 46.28], [-0.31, 0.9, 44.33], [-8.8, 3.11, 44.37], [-0.3, 4.14, 42.39], [-8.78, 6.35, 42.39], [-0.3, 0.88, 40.43], [-8.78, 3.09, 40.43], [-0.3, 4.14, 38.46], [-8.78, 6.35, 38.46], [-0.3, 0.88, 36.5], [-8.78, 3.09, 36.5], [-0.32, 4.14, 34.56], [-8.8, 6.34, 34.53], [-0.33, 0.83, 32.53], [-8.81, 3.02, 32.63], [-0.27, 4.12, 30.7], [-8.66, 6.24, 30.68], [-3.62, 5.57, 47.84], [-2.73, 1.04, 48.48], [-3.37, 1.96, 46.4], [-2.63, 4.17, 46.28], [-3.39, 5.25, 44.33], [-2.64, 0.93, 44.37], [-3.38, 1.97, 42.39], [-2.63, 4.17, 42.39], [-3.38, 5.23, 40.43], [-2.63, 0.91, 40.43], [-3.38, 1.97, 38.46], [-2.63, 4.17, 38.46], [-3.38, 5.23, 36.5], [-2.63, 0.91, 36.5], [-3.36, 1.97, 34.49], [-2.64, 4.19, 34.51], [-3.31, 5.22, 32.48], [-2.69, 0.97, 32.43], [-3.42, 2.2, 30.49], [-2.59, 4.33, 30.39], [-6.69, 3.39, 47.84], [-5.8, 5.39, 48.48], [-6.45, 6.31, 46.4], [-5.71, 2.0, 46.28], [-6.47, 3.07, 44.33], [-5.72, 5.28, 44.37], [-6.46, 6.32, 42.39], [-5.71, 2.0, 42.39], [-6.46, 3.06, 40.43], [-5.71, 5.26, 40.43], [-6.46, 6.32, 38.46], [-5.71, 2.0, 38.46], [-6.46, 3.06, 36.5], [-5.71, 5.26, 36.5], [-6.46, 6.32, 34.55], [-5.69, 1.99, 34.55], [-6.49, 3.09, 32.65], [-5.64, 5.25, 32.64], [-6.33, 6.22, 30.62], [-5.83, 2.02, 30.65]], "largest_force_eV_per_A": 0.018}, "notes_on_the_results": {"warnings": ["The interface has rearranged, moving an atom of Te in CdTe by 1.5 Å. The work includes that, and another search could end elsewhere."]}, "run_times": ["structure search with the learned potential PET-MAD and D3 (100 atoms): 120 s on 16 vCPUs (Intel Xeon).", "r²SCAN+rVV10 potentials and edges of a bulk crystal in our DFT code, 2 runs (2 atoms): 4 to 12 s each on 16 vCPUs (AMD EPYC).", "HSE06 band edges of a bulk crystal in our DFT code, 2 runs (2 atoms): 4 to 9 s each on 16 vCPUs (AMD EPYC).", "r²SCAN+rVV10 relaxation of a slab in our DFT code, 3 runs (40 to 100 atoms): 25 to 226 s each on 16 vCPUs (AMD EPYC).", "r²SCAN+rVV10 single point of a slab in our DFT code, 3 runs (40 to 100 atoms): 14 to 121 s each on 16 vCPUs (AMD EPYC, Intel Xeon)."]}